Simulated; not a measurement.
{"formula": "FrRb(O2)2", "space_group": "C2/m", "property": "magnetic ground state among collinear orders", "method": {"name": "r²SCAN", "program": "dft", "known_error": "On insulators without a U in our tests, it told rightly whether a magnet has a net moment or is an antiferromagnet in 124 of 135, missed measured ordered moments by 0.4 μB on average, and gave an order to 9 of 22 that really have none."}, "notes": ["The moments are spins alone, and a site's is that within a sphere whose radius is about 0.4 of its atom's shortest bond.", "A label such as O1 counts that element's sites, in the structure's order.", "The values with spin–orbit coupling rest on a further run, with no atom moved and the spins started along c. All the others leave it out.", "Nearly all the compounds of Fr from which the hull is built are copies of like elements' compounds, so a missing competing phase is likelier than usual.", "Where the moments lie on non-metals, the gap in r²SCAN can be far narrower than a hybrid functional's."], "caution": "Some of these results are doubtful; see the notes after them.", "structure": {"cell": {"a": 8.465, "b": 4.101, "c": 8.628, "beta": 116.27}, "sites": [["Fr", "2a", 0, 0, 0], ["Rb", "2d", 0, 0.5, 0.5], ["O", "4i", 0.1913, 0, 0.772], ["O", "4i", 0.2868, 0, 0.6839]], "relaxed_in": "r²SCAN", "starting_structure": "a guess, made by putting other elements into another crystal's structure, with its cell estimated from like compounds, by learned potentials and a fit to DFT's volumes"}, "values": {"magnetic_order": "ferromagnetic", "kind_of_order_is_decided_in_this_method": false, "net_moment_μB_per_formula_unit": 2.0, "magnetisation_T": 0.17, "site_moments_μB": {"O1": 0.31, "O2": 0.33}, "with_spin_orbit": {"sizes_of_spin_moments_μB": {"O": 0.32}, "net_spin_moment_μB_per_formula_unit": 2.0}, "without_it_on_the_same_k_points": {"sizes_of_spin_moments_μB": {"O": 0.32}, "net_spin_moment_μB_per_formula_unit": 2.0}, "list_of_orders": [{"order": "parallel spins", "energy_meV_per_magnetic_atom": 0}, {"order": "spins opposed in none of the O2–O2 pairs at 3.59 Å, none of the O1–O2 pairs at 3.77 Å and all of the O1–O1 pairs at 4.15 Å", "energy_meV_per_magnetic_atom": 0.9}, {"order": "spins opposed in all of the O2–O2 pairs at 3.59 Å, none of the O1–O2 pairs at 3.77 Å and none of the O1–O1 pairs at 4.15 Å", "energy_meV_per_magnetic_atom": 1.8}]}, "ground_state": {"method": "r²SCAN", "program": "dft", "energy_above_hull_meV_per_atom": 4}, "notes_on_the_results": {"notes": ["By their coarse meshes of k-points, the list's energies can be several meV off.", "The magnetic order is undecided, since the lowest states are too close to rank with confidence. One of them has opposed spins and no net moment, and the values are for another.", "This is the lowest state found from 28 collinear starts. The list's distances and energies, per O, are from rougher runs with fewer k-points, on one structure close to the final one. With the two compared states relaxed and with the full k-points, the best other state lies 0.9 meV per O higher. The gap depends on the order: in r²SCAN and on the same k-points, another state, with opposed spins and no net moment, has a gap that is 0.09 eV wider. In the rougher runs, an opposed order at +2.7 meV per O has a gap in r²SCAN that is 0.34 eV wider than parallel spins'. The list leaves out further states, from +2.7 up."]}}